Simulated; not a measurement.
{"material": "Pnma SrCaSn(101) on Pmn2₁ Cu₂MgSiS₄(110)", "family": "junctions of semiconductors and insulators", "design": {"substrate": "Cu2MgSiS4", "film": "SrCaSn", "fit": 1}, "method": "One abrupt interface between two stoichiometric slabs in vacuum, at 0 K, with the film strained to the substrate. Indices are on the axes of each space group's standard setting. Each crystal was relaxed beforehand in r²SCAN+rVV10 in VASP. The learned potential PET-MAD ranked its faces and endings, and with D3 chose the arrangement, and but for magnetic metals and some other magnets set the film's thinning and inner displacements and each slab's far face, which DFT holds as they are. r²SCAN+rVV10 in our DFT code (PAW, 480 eV, dipole correction) relaxed up to 6 Å on each side of the interface, and the same atoms of each slab alone, for up to three pairs of endings. The values are those of the pair with the highest work of separation less the cost of its two cuts, which is the potential's less what the bare slabs gain in DFT. Band edges are those of the unstrained bulk crystals in HSE06, plus any spin–orbit shift from r²SCAN in VASP, lined up by the atoms' potentials in each slab's middle, and followed to the interface along any field there.", "check_against_measurements": {"summary": "The valence offsets were compared with published measurements on 103 pairs, whatever face was measured, and the conduction offsets on 40, many of them derived from measured gaps. They were 0.91 and 0.93 eV off (root mean square). Half of the valence offsets were within 0.38 eV, but 19 missed by over 1 eV, and the worst by 3.9 eV. Sorted afterwards, those with a face that is said to be made neutral by a partly filled plane, or with a warning of a field, did no better than predicting no change, and those with a gap of over 6 eV were about 1.2 eV off. The work and the dipole are unchecked. About a fifth of the library was added after this comparison: most of its magnets, ordered alloys and semimetals, every crystal of over 24 atoms, and those with Pr, Nd or a noble gas.", "properties": {"valence offset": {"bar": "missed, with a mean error in a change of 0.92 eV, against a bar of 0.35 and 1.76 for predicting no change", "least_change_taken_as_resolved": "0.95 eV"}, "conduction offset": {"bar": "missed, with a mean error in a change of 0.70 eV, against a bar of 0.35 and 1.42 for predicting no change", "least_change_taken_as_resolved": "0.95 eV"}}}, "warnings": ["Nothing tests how far the two crystals would react in time, or whether this interface could be grown. Other faces, endings or oxygen contents can give very different values."], "caution": "Some of these results are doubtful; see the notes after them.", "substrate": {"formula": "Cu2MgSiS4", "space_group": "Pmn2_1", "lattice_lengths_A": [7.507, 6.385, 6.154], "face": "(110)", "cells_in_the_ending": 1, "outer_planes_before_relaxing": "MgS, CuS at 0.4 Å, CuS at 1.2 Å, SiS at 1.7 Å", "on_the_relaxed_bare_face": "each element's outermost atom lies at a depth of 0.0 Å for S, 0.8 Å for Mg, 0.9 Å for Cu and 1.6 Å for Si", "hse06_gap_eV": 3.11, "r2scan_rvv10_gap_without_spin_orbit_coupling_eV": 2.24, "spin_orbit_coupling_included": true, "bare_ionisation_energy_eV": 5.81, "bare_electron_affinity_eV": 2.71}, "film": {"formula": "SrCaSn", "space_group": "Pnma", "lattice_lengths_A": [8.417, 5.141, 9.607], "face": "(101)", "cells_in_the_ending": 1, "outer_planes_before_relaxing": "SrSn, Sr at 0.3 Å, Ca at 0.8 Å, Sn at 1.4 Å", "on_the_relaxed_bare_face": "each element's outermost atom lies at a depth of 0.0 Å for Sr, 0.4 Å for Sn and 1.0 Å for Ca", "note": "The lattice lengths are the unstrained crystal's, and the bare levels the strained film's.", "hse06_gap_eV": 0.62, "r2scan_rvv10_gap_without_spin_orbit_coupling_eV": 0.57, "spin_orbit_coupling_included": true, "bare_ionisation_energy_eV": 2.89, "bare_electron_affinity_eV": 2.27}, "fit": "2 cells of SrCaSn(101) on 2 of Cu₂MgSiS₄(110), with [010] along [1-10], in 121.3 Å² and 224 atoms; the film is strained by −3.6% and −4.2% in the plane and +3.0% along its normal", "values": {"valence_offset_eV": 2.34, "conduction_offset_eV": -0.15, "work_of_separation_J_per_m2": 0.87, "shortest_distance_across_A": 2.56, "interface_dipole_eV": -0.58, "alignment": "between types I and II, as the two conduction edges are nearly level"}, "standard_errors": {}, "definitions": {"valence_offset_eV": "The film's valence edge less the substrate's.", "conduction_offset_eV": "The film's conduction edge less the substrate's.", "work_of_separation_J_per_m2": "The energy to part the interface into two relaxed slabs, with the film still strained.", "shortest_distance_across_A": "The shortest distance between an atom of the substrate and one of the film.", "interface_dipole_eV": "How far joining raises the film's levels against the substrate's, from where a common vacuum level puts them."}, "search": ["the learned potential PET-MAD, with D3's dispersion, relaxed 32 placings, and has a work of separation of 1.00 J/m² for this one", "Cu₂MgSiS₄ ends, before relaxing and in one cell of its face, in MgS, CuS at 0.4 Å, CuS at 1.2 Å, SiS at 1.7 Å", "SrCaSn ends, before relaxing and in one cell of its face, in SrSn, Sr at 0.3 Å, Ca at 0.8 Å, Sn at 1.4 Å"], "other_endings": [], "bonding": "shortest distance across 2.56 Å (Sn–Cu, the film's atom first); contacts within 1.17 times their covalent radii and 0.7 Å of both atoms' shortest: Sn–Cu 0.8 per nm² at 2.56 Å, Sn–Mg 1.6 per nm² at 2.69–2.81 Å, Sr–S 6.6 per nm² at 2.94–3.48 Å, Sr–Cu 4.1 per nm² at 3.07–3.67 Å, Ca–S 0.8 per nm² at 3.26 Å", "structure": {"cell_A": [[0.0, 9.855, 0.0], [-12.308, 0.0, 0.0], [0.0, 0.0, 60.48]], "symbols": "Mg S Cu S Cu S Si S S Si S Cu S Cu S Mg Mg S Cu S Cu S Si S S Si S Cu S Cu S Mg Mg S Cu S Cu S Si S S Si S Cu S Cu S Mg Mg S Cu S Cu S Si S S Si S Cu S Cu S Mg Mg S Cu S Cu S Si S S Si S Cu S Cu S Mg Mg S Cu S Cu S Si S S Si S Cu S Cu S Mg Mg S Cu S Cu S Si S S Si S Cu S Cu S Mg Mg S Cu S Cu S Si S S Si S Cu S Cu S Mg Sn Sr Sr Ca Sn Ca Ca Sn Ca Sr Sr Sn Sn Sr Sr Ca Sn Ca Ca Sn Ca Sr Sr Sn Sn Sr Sr Ca Sn Ca Ca Sn Ca Sr Sr Sn Sn Sr Sr Ca Sn Ca Ca Sn Ca Sr Sr Sn Sn Sr Sr Ca Sn Ca Ca Sn Ca Sr Sr Sn Sn Sr Sr Ca Sn Ca Ca Sn Ca Sr Sr Sn Sn Sr Sr Ca Sn Ca Ca Sn Ca Sr Sr Sn Sn Sr Sr Ca Sn Ca Ca Sn Ca Sr Sr Sn", "substrate_atoms": 128, "positions_from_the_learned_potential_A": [[-6.44, 2.69, 8.71], [-2.51, 2.24, 7.94], [-3.21, 4.13, 8.88], [-5.32, 4.79, 8.46], [-0.32, 8.84, 9.74], [-2.39, 8.83, 9.07], [-3.06, 0.91, 9.52], [-5.22, 0.84, 9.59], [-2.07, 5.45, 10.27], [-6.08, 5.38, 10.35], [-5.28, 7.3, 10.77], [-2.97, 7.52, 10.81], [-2.31, 1.63, 11.44], [-0.02, 1.81, 11.46], [-5.48, 3.97, 11.89], [-3.02, 3.94, 11.95], [-6.11, 8.14, 12.9], [-2.39, 8.08, 12.94], [-3.08, 0.38, 13.24], [-5.35, 0.58, 13.28], [-0.01, 4.71, 13.95], [-2.28, 4.77, 14.14], [-3.03, 6.75, 14.48], [-5.17, 6.68, 14.56], [-2.09, 1.3, 15.09], [-6.11, 1.23, 15.17], [-5.35, 3.2, 15.51], [-3.08, 3.27, 15.7], [-2.28, 7.39, 16.37], [-0.01, 7.59, 16.4], [-5.47, 9.76, 16.73], [-3.02, 9.7, 16.8], [-6.09, 3.99, 17.71], [-2.39, 3.93, 17.79], [-3.08, 6.1, 18.11], [-5.35, 6.3, 18.14], [-0.01, 0.57, 18.81], [-2.28, 0.64, 19.0], [-3.03, 2.61, 19.34], [-5.17, 2.54, 19.42], [-2.09, 7.01, 19.95], [-6.11, 6.94, 20.04], [-5.35, 8.92, 20.37], [-3.08, 8.98, 20.56], [-2.28, 3.26, 21.23], [-0.01, 3.46, 21.27], [-5.44, 5.6, 21.58], [-3.0, 5.55, 21.64], [-6.13, 9.7, 22.5], [-2.41, 9.8, 22.58], [-3.08, 2.1, 23.09], [-5.36, 2.14, 22.93], [-0.02, 6.3, 23.62], [-2.28, 6.44, 23.86], [-2.99, 8.43, 24.09], [-5.13, 8.17, 24.18], [-2.14, 3.1, 24.97], [-6.18, 2.79, 24.78], [-5.49, 4.67, 25.39], [-3.42, 4.45, 26.42], [-2.19, 9.16, 25.95], [-0.0, 9.66, 25.78], [-5.58, 1.39, 26.28], [-3.11, 1.51, 26.6], [-0.29, 2.69, 8.71], [-8.66, 2.24, 7.94], [-9.36, 4.13, 8.88], [-11.48, 4.79, 8.46], [-6.47, 8.84, 9.74], [-8.55, 8.83, 9.07], [-9.21, 0.91, 9.52], [-11.37, 0.84, 9.59], [-8.22, 5.45, 10.27], [-12.23, 5.38, 10.35], [-11.43, 7.3, 10.77], [-9.13, 7.52, 10.81], [-8.46, 1.63, 11.44], [-6.17, 1.81, 11.46], [-11.64, 3.97, 11.89], [-9.17, 3.94, 11.95], [-12.26, 8.14, 12.9], [-8.54, 8.08, 12.94], [-9.24, 0.38, 13.24], [-11.51, 0.58, 13.28], [-6.16, 4.71, 13.95], [-8.43, 4.77, 14.14], [-9.18, 6.75, 14.48], [-11.32, 6.68, 14.56], [-8.24, 1.3, 15.09], [-12.26, 1.23, 15.17], [-11.51, 3.2, 15.51], [-9.24, 3.27, 15.7], [-8.43, 7.39, 16.37], [-6.16, 7.59, 16.4], [-11.62, 9.76, 16.73], [-9.17, 9.7, 16.8], [-12.25, 3.99, 17.71], [-8.55, 3.93, 17.79], [-9.24, 6.1, 18.11], [-11.51, 6.3, 18.14], [-6.16, 0.57, 18.81], [-8.43, 0.64, 19.0], [-9.18, 2.61, 19.34], [-11.32, 2.54, 19.42], [-8.24, 7.01, 19.95], [-12.26, 6.94, 20.04], [-11.51, 8.92, 20.37], [-9.24, 8.98, 20.56], [-8.43, 3.26, 21.23], [-6.16, 3.46, 21.27], [-11.61, 5.61, 21.6], [-9.18, 5.54, 21.58], [-12.27, 9.73, 22.54], [-8.6, 9.69, 22.69], [-9.33, 2.02, 22.98], [-11.6, 2.2, 23.08], [-6.04, 6.12, 23.71], [-8.35, 6.35, 23.77], [-9.18, 8.27, 24.18], [-11.34, 8.26, 24.34], [-8.34, 2.76, 24.94], [-12.3, 2.94, 24.96], [-11.48, 4.88, 25.33], [-9.34, 4.71, 24.86], [-8.46, 8.74, 26.17], [-6.46, 9.41, 25.41], [-11.46, 1.73, 26.58], [-8.89, 1.24, 26.81], [-8.07, 3.49, 52.21], [-5.73, 1.02, 52.54], [-11.3, 3.48, 51.95], [-1.93, 1.02, 51.6], [-3.59, 3.49, 51.01], [-8.89, 1.02, 50.59], [-6.37, 3.49, 49.59], [-11.83, 1.02, 49.43], [-1.29, 3.49, 48.79], [-3.88, 1.02, 48.21], [-9.74, 3.49, 47.92], [-7.22, 1.02, 47.76], [-2.8, 3.48, 45.94], [-0.26, 1.02, 45.91], [-6.19, 3.49, 45.59], [-8.8, 1.02, 45.05], [-10.56, 3.49, 44.47], [-3.65, 1.03, 44.16], [-1.07, 3.49, 43.14], [-6.47, 1.03, 42.83], [-8.23, 3.49, 42.25], [-10.84, 1.02, 41.71], [-4.46, 3.5, 41.39], [-1.92, 1.04, 41.35], [-9.77, 3.48, 39.42], [-7.22, 1.02, 39.39], [-0.85, 3.49, 39.07], [-3.46, 1.02, 38.53], [-5.21, 3.49, 37.95], [-10.62, 1.03, 37.64], [-8.03, 3.49, 36.62], [-1.13, 1.03, 36.31], [-2.88, 3.49, 35.73], [-5.49, 1.02, 35.19], [-11.42, 3.5, 34.87], [-8.88, 1.04, 34.84], [-4.49, 3.52, 33.02], [-2.01, 1.06, 32.76], [-7.93, 3.6, 32.51], [-10.36, 1.03, 32.01], [-12.12, 3.45, 31.5], [-5.55, 1.07, 31.36], [-2.55, 3.72, 30.06], [-8.32, 1.15, 29.61], [-10.11, 3.8, 28.91], [-0.26, 0.95, 29.14], [-6.09, 3.57, 28.24], [-3.5, 1.02, 29.24], [-8.07, 8.41, 52.21], [-5.73, 5.95, 52.54], [-11.3, 8.41, 51.95], [-1.93, 5.95, 51.6], [-3.59, 8.42, 51.01], [-8.89, 5.95, 50.59], [-6.37, 8.42, 49.59], [-11.83, 5.95, 49.43], [-1.29, 8.41, 48.79], [-3.88, 5.95, 48.21], [-9.74, 8.41, 47.92], [-7.22, 5.95, 47.76], [-2.8, 8.41, 45.94], [-0.26, 5.95, 45.91], [-6.19, 8.42, 45.59], [-8.8, 5.95, 45.05], [-10.56, 8.42, 44.47], [-3.65, 5.95, 44.16], [-1.07, 8.42, 43.14], [-6.47, 5.95, 42.83], [-8.23, 8.42, 42.25], [-10.84, 5.95, 41.71], [-4.46, 8.42, 41.39], [-1.92, 5.97, 41.35], [-9.77, 8.41, 39.42], [-7.22, 5.95, 39.39], [-0.85, 8.42, 39.07], [-3.46, 5.95, 38.53], [-5.21, 8.42, 37.95], [-10.62, 5.95, 37.64], [-8.03, 8.42, 36.62], [-1.13, 5.95, 36.31], [-2.88, 8.42, 35.73], [-5.49, 5.95, 35.19], [-11.42, 8.42, 34.87], [-8.88, 5.97, 34.84], [-4.5, 8.4, 33.0], [-1.9, 5.92, 32.92], [-7.92, 8.32, 32.52], [-10.51, 5.96, 31.9], [-12.11, 8.46, 31.5], [-5.3, 5.94, 31.21], [-2.64, 8.19, 30.26], [-8.06, 5.96, 29.87], [-9.82, 8.24, 28.91], [-1.13, 6.55, 26.66], [-5.97, 8.54, 28.29], [-3.71, 5.98, 28.48]], "relaxed_positions_A": [[-6.44, 2.69, 8.71], [-2.51, 2.24, 7.94], [-3.21, 4.13, 8.88], [-5.32, 4.79, 8.46], [-0.32, 8.84, 9.74], [-2.39, 8.83, 9.07], [-3.06, 0.91, 9.52], [-5.22, 0.84, 9.59], [-2.07, 5.45, 10.27], [-6.08, 5.38, 10.35], [-5.28, 7.3, 10.77], [-2.97, 7.52, 10.81], [-2.31, 1.63, 11.44], [-0.02, 1.81, 11.46], [-5.48, 3.97, 11.89], [-3.02, 3.94, 11.95], [-6.11, 8.14, 12.9], [-2.39, 8.08, 12.94], [-3.08, 0.38, 13.24], [-5.35, 0.58, 13.28], [-0.01, 4.71, 13.95], [-2.28, 4.77, 14.14], [-3.03, 6.75, 14.48], [-5.17, 6.68, 14.56], [-2.09, 1.3, 15.09], [-6.11, 1.23, 15.17], [-5.35, 3.2, 15.51], [-3.08, 3.27, 15.7], [-2.28, 7.39, 16.37], [-0.01, 7.59, 16.4], [-5.47, 9.76, 16.73], [-3.02, 9.7, 16.8], [-6.09, 3.99, 17.71], [-2.39, 3.93, 17.79], [-3.08, 6.1, 18.11], [-5.35, 6.3, 18.14], [-0.01, 0.57, 18.81], [-2.28, 0.64, 19.0], [-3.03, 2.61, 19.34], [-5.17, 2.54, 19.42], [-2.09, 7.01, 19.95], [-6.11, 6.94, 20.04], [-5.35, 8.92, 20.37], [-3.08, 8.98, 20.56], [-2.28, 3.26, 21.23], [-0.01, 3.46, 21.27], [-5.45, 5.61, 21.57], [-3.0, 5.56, 21.69], [-6.13, 9.69, 22.53], [-2.41, 9.77, 22.58], [-3.08, 2.09, 23.08], [-5.36, 2.13, 22.91], [-0.01, 6.29, 23.66], [-2.28, 6.42, 23.9], [-2.98, 8.42, 24.12], [-5.13, 8.18, 24.2], [-2.14, 3.08, 24.94], [-6.16, 2.78, 24.78], [-5.46, 4.66, 25.37], [-3.37, 4.49, 26.42], [-2.22, 9.16, 25.96], [-0.04, 9.65, 25.79], [-5.53, 1.42, 26.3], [-3.06, 1.56, 26.69], [-0.29, 2.69, 8.71], [-8.66, 2.24, 7.94], [-9.36, 4.13, 8.88], [-11.48, 4.79, 8.46], [-6.47, 8.84, 9.74], [-8.55, 8.83, 9.07], [-9.21, 0.91, 9.52], [-11.37, 0.84, 9.59], [-8.22, 5.45, 10.27], [-12.23, 5.38, 10.35], [-11.43, 7.3, 10.77], [-9.13, 7.52, 10.81], [-8.46, 1.63, 11.44], [-6.17, 1.81, 11.46], [-11.64, 3.97, 11.89], [-9.17, 3.94, 11.95], [-12.26, 8.14, 12.9], [-8.54, 8.08, 12.94], [-9.24, 0.38, 13.24], [-11.51, 0.58, 13.28], [-6.16, 4.71, 13.95], [-8.43, 4.77, 14.14], [-9.18, 6.75, 14.48], [-11.32, 6.68, 14.56], [-8.24, 1.3, 15.09], [-12.26, 1.23, 15.17], [-11.51, 3.2, 15.51], [-9.24, 3.27, 15.7], [-8.43, 7.39, 16.37], [-6.16, 7.59, 16.4], [-11.62, 9.76, 16.73], [-9.17, 9.7, 16.8], [-12.25, 3.99, 17.71], [-8.55, 3.93, 17.79], [-9.24, 6.1, 18.11], [-11.51, 6.3, 18.14], [-6.16, 0.57, 18.81], [-8.43, 0.64, 19.0], [-9.18, 2.61, 19.34], [-11.32, 2.54, 19.42], [-8.24, 7.01, 19.95], [-12.26, 6.94, 20.04], [-11.51, 8.92, 20.37], [-9.24, 8.98, 20.56], [-8.43, 3.26, 21.23], [-6.16, 3.46, 21.27], [-11.62, 5.62, 21.6], [-9.17, 5.55, 21.62], [-12.27, 9.72, 22.57], [-8.6, 9.66, 22.68], [-9.32, 2.01, 23.0], [-11.59, 2.19, 23.06], [-6.04, 6.13, 23.73], [-8.35, 6.34, 23.79], [-9.17, 8.27, 24.21], [-11.33, 8.25, 24.34], [-8.32, 2.73, 24.93], [-12.3, 2.91, 24.96], [-11.49, 4.85, 25.31], [-9.34, 4.68, 24.87], [-8.47, 8.79, 26.16], [-6.43, 9.42, 25.48], [-11.46, 1.7, 26.55], [-8.89, 1.28, 26.88], [-8.09, 3.5, 52.28], [-5.75, 1.04, 52.62], [-11.32, 3.5, 52.03], [-1.95, 1.04, 51.67], [-3.61, 3.5, 51.08], [-8.91, 1.04, 50.66], [-6.39, 3.51, 49.66], [-11.84, 1.04, 49.5], [-1.3, 3.5, 48.87], [-3.9, 1.04, 48.28], [-9.76, 3.5, 47.99], [-7.24, 1.04, 47.83], [-2.82, 3.5, 46.01], [-0.28, 1.04, 45.98], [-6.21, 3.51, 45.66], [-8.82, 1.04, 45.12], [-10.57, 3.5, 44.55], [-3.67, 1.04, 44.23], [-1.08, 3.51, 43.21], [-6.49, 1.04, 42.9], [-8.24, 3.5, 42.32], [-10.85, 1.04, 41.78], [-4.48, 3.51, 41.47], [-1.94, 1.05, 41.43], [-9.78, 3.5, 39.5], [-7.24, 1.04, 39.47], [-0.86, 3.51, 39.14], [-3.47, 1.04, 38.6], [-5.23, 3.5, 38.03], [-10.63, 1.04, 37.71], [-8.05, 3.51, 36.69], [-1.15, 1.04, 36.38], [-2.9, 3.5, 35.8], [-5.51, 1.04, 35.26], [-11.44, 3.51, 34.95], [-8.9, 1.05, 34.91], [-4.49, 3.54, 33.06], [-2.02, 1.07, 32.82], [-7.9, 3.63, 32.64], [-10.33, 1.07, 32.09], [-12.14, 3.47, 31.58], [-5.53, 1.09, 31.38], [-2.58, 3.75, 30.15], [-8.32, 1.17, 29.63], [-10.06, 3.82, 29.13], [-0.22, 1.02, 29.25], [-6.08, 3.61, 28.31], [-3.45, 1.0, 29.29], [-8.09, 8.43, 52.28], [-5.75, 5.97, 52.62], [-11.32, 8.43, 52.03], [-1.95, 5.97, 51.67], [-3.61, 8.43, 51.08], [-8.91, 5.96, 50.66], [-6.39, 8.43, 49.66], [-11.84, 5.97, 49.5], [-1.3, 8.43, 48.87], [-3.9, 5.97, 48.28], [-9.76, 8.43, 47.99], [-7.24, 5.97, 47.83], [-2.82, 8.43, 46.01], [-0.28, 5.96, 45.98], [-6.21, 8.43, 45.66], [-8.82, 5.97, 45.12], [-10.57, 8.43, 44.55], [-3.67, 5.97, 44.23], [-1.08, 8.43, 43.21], [-6.49, 5.97, 42.9], [-8.24, 8.43, 42.32], [-10.85, 5.97, 41.78], [-4.48, 8.44, 41.47], [-1.94, 5.98, 41.43], [-9.78, 8.43, 39.5], [-7.24, 5.96, 39.47], [-0.86, 8.43, 39.14], [-3.47, 5.97, 38.6], [-5.23, 8.43, 38.03], [-10.63, 5.97, 37.71], [-8.05, 8.43, 36.69], [-1.15, 5.97, 36.38], [-2.9, 8.43, 35.8], [-5.51, 5.97, 35.26], [-11.44, 8.44, 34.95], [-8.9, 5.98, 34.91], [-4.49, 8.41, 33.01], [-1.9, 5.94, 33.05], [-7.89, 8.32, 32.65], [-10.5, 5.98, 32.01], [-12.09, 8.49, 31.53], [-5.29, 5.94, 31.23], [-2.59, 8.16, 30.28], [-8.06, 5.98, 29.94], [-9.82, 8.26, 29.08], [-1.08, 6.58, 26.8], [-5.98, 8.52, 28.38], [-3.72, 5.99, 28.46]], "largest_force_eV_per_A": 0.052}, "notes_on_the_results": {"warnings": ["The joined cell has rearranged, moving an atom of Sr in SrCaSn by 2.2 Å, and another search could end elsewhere.", "The crystals have begun to react or mix, and the values include that. These atoms have lost at least half of their shortest bonds to their own crystal, and are bonded to the other: 1 Sr of SrCaSn (from Sn to S)."]}, "run_times": ["structure search with the learned potential PET-MAD and D3 (224 atoms): 533 s on 16 vCPUs (AMD EPYC).", "r²SCAN+rVV10 potentials and edges of a bulk crystal in our DFT code, 2 runs (12 to 16 atoms): 11 to 19 s each on 16 vCPUs (AMD EPYC, Intel Xeon).", "HSE06 band edges of a bulk crystal in our DFT code, 2 runs (12 to 16 atoms): 14 to 22 s each on 16 vCPUs (AMD EPYC, Intel Xeon).", "r²SCAN+rVV10 relaxation of a slab in our DFT code, 3 runs (96 to 224 atoms): 189 to 2,513 s each on 16 vCPUs (AMD EPYC, Intel Xeon).", "r²SCAN+rVV10 single point of a slab in our DFT code, 3 runs (96 to 224 atoms): 55 to 758 s each on 16 vCPUs (AMD EPYC, Intel Xeon)."]}